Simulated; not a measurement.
{"material": "P-3m1 HfS₂(0001) on P6₃/m Si₃N₄(0001)", "family": "junctions of semiconductors and insulators", "design": {"substrate": "Si3N4", "film": "HfS2", "fit": 1}, "method": "One abrupt interface between two stoichiometric slabs in vacuum, at 0 K, with the film strained to the substrate. Indices are on the axes of each space group's standard setting. Each crystal was relaxed beforehand in r²SCAN+rVV10 in VASP. The learned potential PET-MAD ranked its faces and endings, and with D3 chose the arrangement, and but for magnetic metals and some other magnets set the film's thinning and inner displacements and each slab's far face, which DFT holds as they are. r²SCAN+rVV10 in our DFT code (PAW, 480 eV, dipole correction) relaxed up to 6 Å on each side of the interface, and the same atoms of each slab alone, for up to three pairs of endings. The values are those of the pair with the highest work of separation less the cost of its two cuts, which is the potential's less what the bare slabs gain in DFT. Band edges are those of the unstrained bulk crystals in HSE06, plus any spin–orbit shift from r²SCAN in VASP, lined up by the atoms' potentials in each slab's middle, and followed to the interface along any field there.", "check_against_measurements": {"summary": "The valence offsets were compared with published measurements on 103 pairs, whatever face was measured, and the conduction offsets on 40, many of them derived from measured gaps. They were 0.91 and 0.93 eV off (root mean square). Half of the valence offsets were within 0.38 eV, but 19 missed by over 1 eV, and the worst by 3.9 eV. Sorted afterwards, those with a face that is said to be made neutral by a partly filled plane, or with a warning of a field, did no better than predicting no change, and those with a gap of over 6 eV were about 1.2 eV off. The work and the dipole are unchecked. About a fifth of the library was added after this comparison: most of its magnets, ordered alloys and semimetals, every crystal of over 24 atoms, and those with Pr, Nd or a noble gas.", "properties": {"valence offset": {"bar": "missed, with a mean error in a change of 0.92 eV, against a bar of 0.35 and 1.76 for predicting no change", "least_change_taken_as_resolved": "0.95 eV"}, "conduction offset": {"bar": "missed, with a mean error in a change of 0.70 eV, against a bar of 0.35 and 1.42 for predicting no change", "least_change_taken_as_resolved": "0.95 eV"}}}, "warnings": ["Nothing tests how far the two crystals would react in time, or whether this interface could be grown. Other faces, endings or oxygen contents can give very different values."], "caution": "Some of these results are doubtful; see the notes after them.", "substrate": {"formula": "Si3N4", "space_group": "P6_3/m", "lattice_lengths_A": [7.597, 7.597, 2.903], "face": "(0001)", "cells_in_the_ending": 1, "outer_planes_before_relaxing": "Si₃N₄, Si₃N₄ at 1.5 Å, Si₃N₄ at 2.9 Å", "on_the_relaxed_bare_face": "each element's outermost atom lies at a depth of 0.0 Å for N and 0.5 Å for Si", "hse06_gap_eV": 5.79, "r2scan_rvv10_gap_without_spin_orbit_coupling_eV": 4.97, "spin_orbit_coupling_included": false, "bare_ionisation_energy_eV": 6.82, "bare_electron_affinity_eV": 1.03}, "film": {"formula": "HfS2", "space_group": "P-3m1", "lattice_lengths_A": [3.63, 3.63, 5.885], "face": "(0001)", "cells_in_the_ending": 1, "outer_planes_before_relaxing": "S, Hf at 1.4 Å, S at 2.9 Å", "on_the_relaxed_bare_face": "each element's outermost atom lies at a depth of 0.0 Å for S and 1.4 Å for Hf", "note": "The lattice lengths are the unstrained crystal's, and the bare levels the strained film's.", "hse06_gap_eV": 1.85, "r2scan_rvv10_gap_without_spin_orbit_coupling_eV": 1.33, "spin_orbit_coupling_included": true, "bare_ionisation_energy_eV": 6.98, "bare_electron_affinity_eV": 5.14}, "fit": "4 cells of HfS₂(0001) on 1 of Si₃N₄(0001), with [1-210] along [11-20], in 50.0 Å² and 139 atoms; the film is strained by +4.7% and +4.7% in the plane and −3.0% along its normal", "values": {"valence_offset_eV": -0.58, "conduction_offset_eV": -4.52, "work_of_separation_J_per_m2": 1.24, "shortest_distance_across_A": 2.1, "interface_dipole_eV": -0.41, "alignment": "staggered (type II), with the lower conduction edge in HfS₂ and the higher valence edge in Si₃N₄"}, "standard_errors": {}, "definitions": {"valence_offset_eV": "The film's valence edge less the substrate's.", "conduction_offset_eV": "The film's conduction edge less the substrate's.", "work_of_separation_J_per_m2": "The energy to part the interface into two relaxed slabs, with the film still strained.", "shortest_distance_across_A": "The shortest distance between an atom of the substrate and one of the film.", "interface_dipole_eV": "How far joining raises the film's levels against the substrate's, from where a common vacuum level puts them."}, "search": ["the learned potential PET-MAD, with D3's dispersion, relaxed 32 placings, and has a work of separation of 1.22 J/m² for this one", "Si₃N₄ ends, before relaxing and in one cell of its face, in Si₃N₄, Si₃N₄ at 1.5 Å, Si₃N₄ at 2.9 Å", "HfS₂ ends, before relaxing and in one cell of its face, in S, Hf at 1.4 Å, S at 2.9 Å"], "other_endings": [], "bonding": "shortest distance across 2.10 Å (Hf–N, the film's atom first); contacts within 1.17 times their covalent radii and 0.7 Å of both atoms' shortest: Hf–N 4.0 per nm² at 2.10–2.11 Å, S–Si 6.0 per nm² at 2.17–2.23 Å", "structure": {"cell_A": [[7.597, 0.0, 0.0], [-3.799, 6.579, 0.0], [0.0, 0.0, 53.76]], "symbols": "Si Si Si N N N N Si Si Si N N N N Si Si Si N N N N Si Si Si N N N N Si Si Si N N N N Si Si Si N N N N Si Si Si N N N N Si Si Si N N N N Si Si Si N N N N Si Si Si N N N N Si Si Si N N N N Si Si Si N N N N Si Si Si N N N N S Hf S S Hf S S Hf S S Hf S S Hf S S Hf S S Hf S S Hf S S Hf S S Hf S S Hf S S Hf S S Hf S S Hf S S Hf S S Hf S", "substrate_atoms": 91, "positions_from_the_learned_potential_A": [[0.04, 2.71, 7.58], [-1.48, 5.19, 7.59], [1.43, 5.27, 7.58], [-0.0, 4.39, 7.12], [1.41, 1.93, 7.32], [4.76, 4.4, 7.31], [5.22, 0.26, 7.31], [3.98, 3.91, 8.72], [5.19, 1.18, 8.71], [2.23, 1.5, 8.72], [3.8, 2.19, 8.77], [2.34, 4.55, 8.81], [-1.04, 2.27, 8.81], [-1.32, 6.34, 8.82], [-0.19, 2.65, 10.29], [-1.41, 5.41, 10.29], [1.59, 5.1, 10.29], [-0.0, 4.39, 10.23], [1.38, 1.91, 10.24], [4.76, 4.43, 10.24], [5.25, 0.24, 10.24], [4.01, 3.91, 11.7], [5.18, 1.16, 11.7], [2.21, 1.52, 11.7], [3.8, 2.19, 11.7], [2.42, 4.6, 11.71], [-1.02, 2.19, 11.71], [-1.39, 6.37, 11.71], [-0.22, 2.67, 13.15], [-1.38, 5.43, 13.15], [1.59, 5.06, 13.15], [-0.0, 4.39, 13.15], [1.37, 1.97, 13.15], [4.82, 4.41, 13.15], [5.2, 0.2, 13.15], [4.01, 3.91, 14.61], [5.18, 1.15, 14.61], [2.21, 1.52, 14.61], [3.8, 2.19, 14.61], [2.43, 4.61, 14.61], [-1.02, 2.17, 14.61], [-1.41, 6.38, 14.61], [-0.22, 2.67, 16.06], [-1.38, 5.43, 16.06], [1.59, 5.06, 16.06], [-0.0, 4.39, 16.06], [1.37, 1.97, 16.06], [4.82, 4.41, 16.06], [5.2, 0.2, 16.06], [4.01, 3.91, 17.51], [5.18, 1.15, 17.51], [2.21, 1.52, 17.51], [3.8, 2.19, 17.51], [2.43, 4.61, 17.51], [-1.02, 2.17, 17.51], [-1.41, 6.38, 17.51], [-0.22, 2.67, 18.96], [-1.38, 5.43, 18.96], [1.59, 5.06, 18.96], [-0.0, 4.39, 18.96], [1.37, 1.97, 18.96], [4.82, 4.41, 18.96], [5.2, 0.2, 18.96], [4.02, 3.91, 20.42], [5.17, 1.14, 20.43], [2.21, 1.53, 20.43], [3.8, 2.19, 20.44], [2.44, 4.6, 20.39], [-1.02, 2.15, 20.39], [-1.42, 6.39, 20.39], [-0.21, 2.67, 21.82], [-1.38, 5.44, 21.85], [1.59, 5.05, 21.82], [-0.0, 4.38, 21.79], [1.38, 1.99, 21.88], [4.83, 4.4, 21.86], [5.21, 0.19, 21.89], [4.05, 3.93, 23.38], [5.18, 1.15, 23.37], [2.22, 1.53, 23.38], [3.81, 2.2, 23.43], [2.42, 4.55, 23.24], [-1.04, 2.19, 23.26], [-1.33, 6.41, 23.28], [-0.16, 2.74, 24.6], [-1.46, 5.34, 24.63], [1.54, 5.11, 24.58], [-0.0, 4.41, 24.51], [1.31, 1.91, 24.8], [4.75, 4.49, 24.76], [5.33, 0.21, 24.82], [-1.18, 2.78, 46.64], [4.52, 3.87, 45.29], [-1.18, 4.98, 43.94], [-1.19, 2.79, 40.93], [4.51, 3.88, 39.57], [-1.19, 4.98, 38.22], [-1.19, 2.79, 35.22], [4.51, 3.88, 33.87], [-1.19, 4.98, 32.51], [-2.07, 3.69, 29.68], [3.47, 4.23, 28.6], [-1.02, 6.19, 26.59], [0.72, 6.07, 46.64], [2.62, 0.58, 45.29], [4.51, 1.69, 43.94], [0.71, 6.08, 40.93], [2.61, 0.59, 39.57], [4.51, 1.69, 38.22], [0.71, 6.08, 35.22], [2.61, 0.59, 33.87], [4.51, 1.69, 32.51], [0.68, 6.48, 29.32], [1.5, 1.73, 26.9], [3.86, 2.53, 26.89], [2.62, 2.78, 46.64], [0.72, 3.87, 45.29], [2.61, 4.98, 43.94], [2.61, 2.79, 40.93], [0.71, 3.88, 39.57], [2.61, 4.98, 38.22], [2.61, 2.79, 35.22], [0.71, 3.88, 33.87], [2.61, 4.98, 32.51], [1.52, 2.88, 29.33], [-0.18, 4.49, 28.42], [1.84, 4.53, 26.64], [-3.08, 6.07, 46.64], [6.42, 0.58, 45.29], [0.71, 1.69, 43.94], [-3.09, 6.08, 40.93], [6.41, 0.59, 39.57], [0.71, 1.69, 38.22], [-3.09, 6.08, 35.22], [6.41, 0.59, 33.87], [0.71, 1.69, 32.51], [7.54, 0.08, 28.19], [5.31, 0.54, 26.95], [-0.87, 2.63, 26.62]], "relaxed_positions_A": [[0.04, 2.71, 7.58], [-1.48, 5.19, 7.59], [1.43, 5.27, 7.58], [-0.0, 4.39, 7.12], [1.41, 1.93, 7.32], [4.76, 4.4, 7.31], [5.22, 0.26, 7.31], [3.98, 3.91, 8.72], [5.19, 1.18, 8.71], [2.23, 1.5, 8.72], [3.8, 2.19, 8.77], [2.34, 4.55, 8.81], [-1.04, 2.27, 8.81], [-1.32, 6.34, 8.82], [-0.19, 2.65, 10.29], [-1.41, 5.41, 10.29], [1.59, 5.1, 10.29], [-0.0, 4.39, 10.23], [1.38, 1.91, 10.24], [4.76, 4.43, 10.24], [5.25, 0.24, 10.24], [4.01, 3.91, 11.7], [5.18, 1.16, 11.7], [2.21, 1.52, 11.7], [3.8, 2.19, 11.7], [2.42, 4.6, 11.71], [-1.02, 2.19, 11.71], [-1.39, 6.37, 11.71], [-0.22, 2.67, 13.15], [-1.38, 5.43, 13.15], [1.59, 5.06, 13.15], [0.0, 4.39, 13.15], [1.37, 1.97, 13.15], [4.82, 4.41, 13.15], [5.2, 0.2, 13.15], [4.01, 3.91, 14.61], [5.18, 1.15, 14.61], [2.21, 1.52, 14.61], [3.8, 2.19, 14.61], [2.43, 4.61, 14.61], [-1.02, 2.17, 14.61], [-1.41, 6.38, 14.61], [-0.22, 2.67, 16.06], [-1.38, 5.43, 16.06], [1.59, 5.06, 16.06], [0.0, 4.39, 16.06], [1.37, 1.97, 16.06], [4.82, 4.41, 16.06], [5.2, 0.2, 16.06], [4.01, 3.91, 17.51], [5.18, 1.15, 17.51], [2.21, 1.52, 17.51], [3.8, 2.19, 17.51], [2.43, 4.61, 17.51], [-1.02, 2.17, 17.51], [-1.41, 6.38, 17.51], [-0.22, 2.67, 18.96], [-1.38, 5.43, 18.96], [1.59, 5.06, 18.96], [0.0, 4.39, 18.96], [1.37, 1.97, 18.96], [4.82, 4.41, 18.96], [5.2, 0.2, 18.96], [4.02, 3.91, 20.42], [5.17, 1.14, 20.42], [2.21, 1.53, 20.42], [3.8, 2.19, 20.44], [2.43, 4.61, 20.4], [-1.02, 2.16, 20.4], [-1.41, 6.38, 20.41], [-0.2, 2.68, 21.83], [-1.39, 5.43, 21.85], [1.59, 5.06, 21.83], [-0.0, 4.39, 21.82], [1.38, 1.98, 21.89], [4.81, 4.4, 21.87], [5.21, 0.21, 21.9], [4.05, 3.93, 23.4], [5.18, 1.16, 23.37], [2.22, 1.52, 23.37], [3.8, 2.19, 23.44], [2.42, 4.56, 23.27], [-1.03, 2.19, 23.28], [-1.36, 6.4, 23.3], [-0.16, 2.75, 24.62], [-1.45, 5.34, 24.66], [1.57, 5.12, 24.61], [0.01, 4.43, 24.57], [1.31, 1.91, 24.82], [4.77, 4.47, 24.78], [5.36, 0.22, 24.84], [-0.62, 2.57, 46.84], [5.08, 3.66, 45.49], [-0.62, 4.76, 44.14], [-0.63, 2.57, 41.13], [5.07, 3.67, 39.77], [-0.63, 4.76, 38.42], [-0.63, 2.57, 35.42], [5.07, 3.67, 34.07], [-0.63, 4.76, 32.71], [-2.26, 4.25, 29.89], [3.15, 4.44, 28.86], [-0.97, 6.19, 26.66], [1.28, 5.86, 46.84], [3.18, 0.37, 45.49], [5.07, 1.47, 44.14], [1.27, 5.86, 41.13], [3.17, 0.38, 39.77], [5.07, 1.47, 38.42], [1.27, 5.86, 35.42], [3.17, 0.38, 34.07], [5.07, 1.47, 32.71], [1.13, 6.12, 29.43], [1.53, 1.76, 26.9], [3.82, 2.37, 27.6], [3.18, 2.57, 46.84], [1.28, 3.66, 45.49], [3.18, 4.76, 44.14], [3.17, 2.57, 41.13], [1.27, 3.67, 39.77], [3.17, 4.76, 38.42], [3.17, 2.57, 35.42], [1.27, 3.67, 34.07], [3.17, 4.76, 32.71], [1.23, 2.77, 29.41], [-0.31, 4.42, 28.51], [1.86, 4.41, 26.67], [-2.52, 5.86, 46.84], [6.98, 0.37, 45.49], [1.28, 1.47, 44.14], [-2.53, 5.86, 41.13], [6.97, 0.38, 39.77], [1.27, 1.47, 38.42], [-2.53, 5.86, 35.42], [6.97, 0.38, 34.07], [1.27, 1.47, 32.71], [7.58, 0.01, 27.84], [5.3, 0.51, 26.92], [-0.96, 2.66, 26.64]], "largest_force_eV_per_A": 0.059}, "notes_on_the_results": {"warnings": ["In the slab of HfS₂, the elements' potentials have shifted from the bulk's by amounts that differ by 0.44 eV, and their mean places its edges.", "The joined cell has rearranged, moving an atom of Hf in HfS₂ by 2.6 Å, and another search could end elsewhere."]}, "run_times": ["structure search with the learned potential PET-MAD and D3 (139 atoms): 503 s on 16 vCPUs (AMD EPYC).", "r²SCAN+rVV10 potentials and edges of a bulk crystal in our DFT code, 2 runs (3 to 14 atoms): 5 to 7 s each on 16 vCPUs (AMD EPYC).", "HSE06 band edges of a bulk crystal in our DFT code, 2 runs (3 to 14 atoms): 8 to 12 s each on 16 vCPUs (AMD EPYC).", "r²SCAN+rVV10 relaxation of a slab in our DFT code, 3 runs (48 to 139 atoms): 25 to 514 s each on 16 vCPUs (AMD EPYC).", "r²SCAN+rVV10 single point of a slab in our DFT code, 3 runs (48 to 139 atoms): 26 to 141 s each on 16 vCPUs (AMD EPYC, Intel Xeon)."]}